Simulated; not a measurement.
{"formula": "Ca2MnN3", "space_group": "C2/c", "property": "magnetic ground state among collinear orders", "method": {"name": "r²SCAN", "program": "dft", "known_error": "On insulators without a U in our tests, it told rightly whether a magnet has a net moment or is an antiferromagnet in 124 of 135, missed measured ordered moments by 0.4 μB on average, and gave an order to 9 of 22 that really have none. Its competing phases and elements may have used any of our builds. Put on one zero, their energies agreed within 0.13 meV per atom in nine of ten, but about one magnetic run in fifty ended in another state."}, "notes": ["The moments are spins alone, and a site's is that within a sphere whose radius is about 0.4 of its atom's shortest bond."], "caution": "Some of these results are doubtful; see the notes after them.", "values": {"magnetic_order": "antiferromagnetic", "kind_of_order_is_decided_in_this_method": true, "net_moment_μB_per_formula_unit": 0.0, "site_moments_μB": {"Mn": [1.27, -1.27]}, "list_of_orders": [{"order": "the ground state's order (spins opposed in all of the Mn–Mn pairs at 3.25 Å, all at 3.50 Å, all at 4.60 Å, none at 5.56 Å and none at 6.35 Å)", "energy_meV_per_magnetic_atom": -71}, {"order": "spins opposed in all of the Mn–Mn pairs at 3.25 Å, all at 3.50 Å, all at 4.60 Å, all at 5.56 Å and all at 6.35 Å", "energy_meV_per_magnetic_atom": -70}, {"order": "spins opposed in all of the Mn–Mn pairs at 3.25 Å, all at 3.50 Å, none at 4.60 Å, none at 5.56 Å and all at 6.35 Å", "energy_meV_per_magnetic_atom": -66}, {"order": "spins opposed in all of the Mn–Mn pairs at 3.25 Å, all at 3.50 Å, none at 4.60 Å, all at 5.56 Å and none at 6.35 Å", "energy_meV_per_magnetic_atom": -61}, {"order": "parallel spins", "energy_meV_per_magnetic_atom": 0}]}, "structure": {"cell": {"a": 5.395, "b": 10.339, "c": 11.547, "beta": 91.78}, "sites": [["Ca", "8f", 0.2395, 0.2012, 0.3535], ["Ca", "8f", 0.2414, 0.1107, 0.9236], ["Mn", "8f", 0.2416, 0.4984, 0.8379], ["N", "4e", 0, 0.4282, 0.25], ["N", "4e", 0, 0.9819, 0.25], ["N", "8f", 0.2085, 0.3345, 0.8664], ["N", "8f", 0.2355, 0.0935, 0.5393]], "relaxed_in": "r²SCAN", "starting_structure": "a guess, made by putting other elements into another crystal's structure, and relaxing or resizing it with learned potentials"}, "ground_state": {"method": "r²SCAN", "program": "dft", "energy_above_hull_meV_per_atom": 0}, "notes_on_the_results": {"notes": ["By their coarse meshes of k-points, the list's energies can be several meV off.", "Spins are opposed in all of the Mn–Mn pairs at 3.25 Å and in all at 3.50 Å. The spins form alternating (100) layers, 2.7 Å apart. The pairs that N bridges at over 140° are Mn–N–Mn at 3.50 Å (167°), all opposed.", "This is the lowest state found from 26 collinear starts. The list's distances and energies, per Mn, are from rougher runs with fewer k-points, on one structure close to the final one. With the two compared states relaxed and with the full k-points, this state lies 42 meV per Mn below parallel spins. The list leaves out further states, from −30 up. In the list, the state at 0 is a metal.", "Without a U, the gap in r²SCAN of a compound with moments on an open d shell can be several times too narrow."]}}